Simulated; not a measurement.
{"formula": "CsRh2F7", "space_group": "C2/c", "property": "effective masses", "method": {"name": "r²SCAN without spin–orbit coupling or phonons, as the bare bands' conductivity masses, averaged over each edge's carriers at 300 K", "program": "The DFT code and BoltzTraP2 26.3.1"}, "notes": ["A carrier's mass is the harmonic mean over directions.", "The distance to the next band is the least at one k-point, among the states within 0.1 eV of the edge.", "Values are capped at 50 mₑ. A heavier mass is only rough, and the interpolation's noise can make it far too light.", "The remaining notes are on the crystal's structure and ground state.", "In our tests on compounds of Rh, Ir, Pd, Pt or Au with oxygen or a halogen, the gap in r²SCAN was typically 30 to 50% narrower than HSE06's, which may itself be too wide."], "caution": "Some of these results are doubtful; see the notes after them.", "values": {"electron_mass_mₑ": 4.1, "electron_masses_by_direction_mₑ": {"along b": 2.0, "at 9° from c": 4.9, "at 9° from the normal to the bc plane": 47}, "electron_density_of_states_mass_mₑ": 6.6, "effective_density_of_conduction_states_at_300_K_per_cm3": 4.3e+20, "conduction_bottom_at": "Γ", "distance_to_the_next_conduction_band_eV": 0.19, "hole_mass_mₑ": 14, "hole_masses_by_direction_mₑ": {"at 5° from the normal to the bc plane": 5.4, "at 5° from c": 43, "along b": "over 50"}, "hole_density_of_states_mass_mₑ": 14, "effective_density_of_valence_states_at_300_K_per_cm3": 1.3e+21, "valence_top_at": "Γ", "distance_to_the_next_valence_band_eV": 0.0}, "structure": {"cell": {"a": 11.643, "b": 10.316, "c": 5.504, "beta": 116.75}, "sites": [["Cs", "4e", 0, 0.1753, 0.25], ["Rh", "8f", 0.1826, 0.3819, 0.8886], ["F", "4e", 0, 0.694, 0.25], ["F", "8f", 0.1217, 0.4658, 0.5227], ["F", "8f", 0.1475, 0.0522, 0.9831], ["F", "8f", 0.2494, 0.2251, 0.7695]], "relaxed_in": "r²SCAN", "starting_structure": "a guess, made by putting other elements into another crystal's structure, and relaxing or resizing it with learned potentials"}, "ground_state": {"method": "r²SCAN", "program": "dft", "energy_above_hull_meV_per_atom": 12, "magnetic_order": "none"}, "notes_on_the_results": {"notes": ["Holes, whose edge lies at Γ: 5.38 mₑ at 5° from the normal to the bc plane, 43.2 at 5° from c and 100 along b, with a harmonic mean of 13.7. Their density-of-states mass, with all bands and valleys, is 13.9 mₑ. At the edge's own wavevector, the next band lies 0.16 eV lower. Among the states within 0.1 eV of the edge, that vertical distance falls to zero.", "The gap of these bands, 1.32 eV, is well under HSE06's with spin–orbit coupling, 3.17, but HSE06 can overstate the gaps of such compounds, so either may be the nearer."], "on_the_method": {"known_error": "We have no test on bands as narrow as its electrons' and holes', whose masses depend strongly on the functional, and whose real carriers often hop as small polarons."}}, "run_times": {"this_property": ["r²SCAN single point with band energies, 5 runs (20 atoms, 32 k-points): from 15 s (bands at 268 k-points) to 36 s (bands at 299 k-points) on 16 vCPUs (Intel Xeon), summing to 2.2 min.", "BoltzTraP2, band interpolation and Boltzmann transport (20 atoms, 10 bands, 587 irreducible k-points): 7 s on 4 vCPUs (AMD EPYC).", "Together these used 36 vCPU-minutes."]}}